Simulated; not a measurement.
{"property": "how strain changes a point defect's energies", "host": "wurtzite AlN", "formula": "AlN", "defect": "Zr on a site of Al paired with an interstitial N", "symbol": "Zr_Al–N_i", "method": "Plane-wave PAW DFT, in a supercell of 300 sites with one k-point at Γ, Gaussian smearing of 0.01 eV and no symmetry, at 0 K and without vibrations, dispersion or spin–orbit coupling. Each charge starts from its own lowest site, structure and spin, which a search of many sites, rebonded shapes and random moves had found in r²SCAN and HSE06, without strain and with an older build. HSE06 relaxed the atoms to 0.005 eV/Å without strain, and to 0.01 at each strain of the series. DD-r²SCAN and r²SCAN each moved the atoms again, without strain. Each method has its own lattice and elastic constants, and its cutoff's middle is 510 eV in HSE06, 570 eV in DD-r²SCAN and 570 eV in r²SCAN. DD-r²SCAN is a dielectric-dependent global hybrid on r²SCAN, whose 23.6% of exact exchange is the inverse of r²SCAN's optical permittivity. G₀W₀ gives only the slope of the host's gap, on r²SCAN's orbitals and lattice and among 6×6×2 k-points, and warned that its gap or screening isn't converged. Each relaxed cell was searched for lower electronic states, with an open shell's net spin held. A strained one starts from the unstrained structure and magnetic order, so another form may come lower under strain. Dipoles come from the stress less the perfect supercell's, averaged over the defect's own symmetry. Charged formation energies have Kumagai and Oba's correction, with r²SCAN's static permittivity and its slope in the strain. Their dipoles take the band edge's own slope, in place of the program's estimated offset.", "known_error": "Against measurements, and as a share of their mean size, HSE06 missed the volumes of 12 dopants in Si, Ge, GaAs and diamond by 20% on average, the pressure shifts of 16 levels in Si, Ge, GaAs and InP by 19%, and the traceless dipoles of 6 defects in Si and diamond by 26%, with every clear sign right. Most of those levels' shifts are largely the band's own. No other host was checked, and so no oxide or nitride.", "definitions": "Strain and stress are positive in tension. The conventional cell's a lies along x and its b in the plane of x and y, and tensors are listed as xx, yy, zz, yz, xz and xy. The elastic dipole is minus the formation energy's slope in the strain, with the atoms' chemical potentials fixed. The relaxation volume is that energy's slope in the pressure, where 1 Å³ is 6.24 meV/GPa. It's the crystal's change of volume at a fixed number of sites. An atom's listed neighbours are only its nearest, and may leave out bonds that are over about a tenth longer. A charged defect's values depend on where its electrons go, and have the Fermi level tied to the valence band's top unless they name the conduction band. Where a strain splits either edge, dipoles and slopes take its mean, while the series takes the highest valence state and the lowest conduction one. Under biaxial strain the crystal is a film on the named plane with a free face, and under uniaxial stress a bar along the named direction with free sides, both by linear elasticity. Slopes are for the printed orientation under each equivalent plane or direction. The series takes at each sign the one that lowers the energy most, as if the defect could turn. Each charge is oriented and turned by itself, so the difference of two charges' printed slopes needn't be a level's. The values hold only for the printed form and its copies under the host's symmetry. Any form on an unlike site or along an unlike bond (basal instead of along c, or the reverse) wasn't strained, though it can lie close in energy and have slopes of the other sign.", "notes": ["By the search it can also take the charge +2, at which it wasn't strained.", "At a volume change of -1.5% in HSE06, the charge +1 may have changed its form, as an atom moved 0.32 Å.", "At a biaxial strain of -2% in HSE06, the charge +1 may have changed its form, as an atom moved 0.32 Å."], "host_crystal": {"space_group": "P6_3mc", "a_b_c_Å": {"HSE06": [3.105, 3.105, 4.968], "DD-r²SCAN": [3.094, 3.094, 4.951], "r²SCAN": [3.107, 3.107, 4.979]}, "volume_per_atom_Å3": {"HSE06": 10.37, "DD-r²SCAN": 10.26, "r²SCAN": 10.41}, "bulk_modulus_GPa": {"HSE06": 212, "DD-r²SCAN": 220, "r²SCAN": 210}, "elastic_constants_in_HSE06_GPa": {"C11": 406, "C12": 140, "C13": 110, "C33": 381, "C44": 123, "C66": 133}, "band_gap_eV": {"HSE06": 5.62, "DD-r²SCAN": 6.79, "r²SCAN": 4.91}, "gap_under_pressure_meV_per_GPa": {"HSE06": 43.7, "DD-r²SCAN": 43.8, "r²SCAN": 42.1, "G₀W₀": 47.5}, "dipole_to_add_per_unit_charge_for_the_conduction_band_in_HSE06_eV": [12.2, 12.2, 4.4, 0.0, 0.0, 0.0]}, "states": [{"charge": 1, "net_spin_μB": 1, "structure_in_HSE06": {"point_group_within_0.04_Å": "1", "in_words": "One Zr has 5 N at 2.03 to 2.16 Å and 1 N at 2.66 Å, and lies 0.28 Å from a site of Al, which in the perfect crystal has 4 neighbours at a mean 1.89 Å. One N has 1 N at 1.33 Å, 1 Al at 1.79 Å and 1 Zr at 2.06 Å, and lies 0.70 Å from a site of N, which in the perfect crystal has 4 neighbours at a mean 1.89 Å. One N has 1 N at 1.33 Å and 2 Al at 1.87 to 1.91 Å, and lies 0.68 Å from a site of N, which in the perfect crystal has 4 neighbours at a mean 1.89 Å. The host's other largest moves are Al by 0.38 Å. The largest moments, in μB, are 0.49 on N and 0.25 on N.", "nearest_atoms_Å": ["Zr 0.04 -0.01 -1.33", "N -0.14 0.66 0.61", "N 0.10 -0.65 0.73", "Al 0.03 2.17 1.55", "Al 1.75 -1.06 1.49", "Al -1.62 -1.05 1.48", "N -1.69 -0.99 -1.73", "N 1.80 -0.98 -1.73", "N 0.06 2.04 -1.76", "N 0.06 0.02 -3.99"]}, "Bader_charges_and_volumes_in_HSE06": "Zr +2.31 e and 10.7 Å³; N -1.00 e and 11.3 Å³; N -1.27 e and 11.5 Å³; the perfect host's Al +2.48 e and 3.7 Å³; the perfect host's N -2.48 e and 17.0 Å³", "elastic_dipole_eV": {"HSE06": [20.3, 30.6, 21.4, 0.6, 0.1, -0.4], "DD-r²SCAN": [21.1, 32.4, 22.3, 0.7, 0.1, -0.3], "r²SCAN": [20.4, 31.6, 22.1, 0.7, 0.0, 0.0]}, "relaxation_volume_Å3": {"HSE06": 18.1, "DD-r²SCAN": 18.2, "r²SCAN": 18.8}, "relaxation_volume_with_the_Fermi_level_at_the_conduction_band_Å3": {"HSE06": 25.1, "DD-r²SCAN": 25.2, "r²SCAN": 25.5}, "slopes_of_the_formation_energy": {"meV_per_%_of_biaxial_strain": {"(0 0 1)": {"HSE06": -385, "DD-r²SCAN": -409, "r²SCAN": -398}}, "meV_per_%_of_strain_under_uniaxial_stress": {"[1 0 0]": {"HSE06": -70, "DD-r²SCAN": -73, "r²SCAN": -70}, "[1 1 0]": {"HSE06": -165, "DD-r²SCAN": -179, "r²SCAN": -177}, "[0 1 0]": {"HSE06": -175, "DD-r²SCAN": -186, "r²SCAN": -178}}}}, {"charge": 0, "net_spin_μB": 0, "structure_in_HSE06": {"point_group_within_0.1_Å": "m", "in_words": "One Zr has 5 N at 2.04 to 2.10 Å, and lies on a site of Al, which in the perfect crystal has 4 neighbours at a mean 1.89 Å. One N has 1 N at 1.46 Å, 2 Al at 1.78 to 1.91 Å and 1 Zr at 2.07 Å, and lies 0.78 Å from a site of N, which in the perfect crystal has 4 neighbours at a mean 1.89 Å. A second has the same distances.", "nearest_atoms_Å": ["Zr -0.12 0.07 -1.28", "N 0.42 0.60 0.64", "N -0.31 -0.67 0.64", "Al -1.89 -0.99 1.40", "Al -0.09 2.13 1.40", "Al 1.47 -0.85 1.31", "N 1.59 -0.92 -1.80", "N -1.89 -0.92 -1.81", "N -0.15 2.09 -1.81"]}, "Bader_charges_and_volumes_in_HSE06": "Zr +2.33 e and 10.7 Å³; N -1.48 e and 11.9 Å³; N -1.48 e and 11.9 Å³", "elastic_dipole_eV": {"HSE06": [29.3, 29.6, 12.1, 0.2, -0.3, 0.3], "DD-r²SCAN": [30.7, 31.2, 12.5, 0.2, -0.3, 0.5], "r²SCAN": [29.7, 30.2, 12.2, 0.2, -0.4, 0.5]}, "relaxation_volume_Å3": {"HSE06": 17.3, "DD-r²SCAN": 17.4, "r²SCAN": 17.8}, "slopes_of_the_formation_energy": {"meV_per_%_of_biaxial_strain": {"(0 0 1)": {"HSE06": -519, "DD-r²SCAN": -548, "r²SCAN": -532}}, "meV_per_%_of_strain_under_uniaxial_stress": {"[1 0 0], [0 1 0]": {"HSE06": -182, "DD-r²SCAN": -192, "r²SCAN": -186}, "[1 1 0]": {"HSE06": -189, "DD-r²SCAN": -202, "r²SCAN": -197}}}}, {"charge": -2, "net_spin_μB": 0, "structure_in_HSE06": {"point_group_within_0.1_Å": "m", "in_words": "One Zr has 5 N at 2.08 to 2.13 Å and 4 Al at 2.84 to 2.97 Å, and lies 0.17 Å from a site of Al, which in the perfect crystal has 4 neighbours at a mean 1.89 Å. One N lies between the sites, with 5 Al at 1.94 to 2.03 Å, 1 Zr at 2.11 Å and 3 N at 2.28 to 2.30 Å. The host's other largest moves are N by 0.38 Å, N by 0.37 Å and N by 0.37 Å.", "nearest_atoms_Å": ["N -0.76 0.44 -0.58", "Zr 0.76 -0.44 0.58", "Al -2.19 1.26 -1.61", "Al -0.79 -1.24 -1.66", "Al 0.68 1.31 -1.66", "Al -2.20 -0.37 0.60", "Al -0.78 2.10 0.60", "N 1.07 1.58 0.23", "N -0.84 -1.72 0.23", "N 2.54 -1.47 0.07", "N 0.83 -0.48 2.71", "N -2.58 1.49 0.29"]}, "Bader_charges_and_volumes_in_HSE06": "Zr +2.30 e and 10.7 Å³; N -2.31 e and 11.6 Å³", "elastic_dipole_eV": {"HSE06": [37.0, 32.9, 4.1, -0.4, 0.6, -3.5], "DD-r²SCAN": [38.7, 34.4, 4.6, -0.4, 0.6, -3.7], "r²SCAN": [37.0, 32.9, 4.1, -0.4, 0.6, -3.5]}, "relaxation_volume_Å3": {"HSE06": 17.6, "DD-r²SCAN": 17.8, "r²SCAN": 17.9}, "relaxation_volume_with_the_Fermi_level_at_the_conduction_band_Å3": {"HSE06": 3.6, "DD-r²SCAN": 3.8, "r²SCAN": 4.4}, "slopes_of_the_formation_energy": {"meV_per_%_of_biaxial_strain": {"(0 0 1)": {"HSE06": -676, "DD-r²SCAN": -705, "r²SCAN": -677}}, "meV_per_%_of_strain_under_uniaxial_stress": {"[1 0 0], [0 1 0]": {"HSE06": -266, "DD-r²SCAN": -279, "r²SCAN": -268}, "[1 1 0]": {"HSE06": -187, "DD-r²SCAN": -196, "r²SCAN": -189}}}}], "levels": [{"transition": "(+1/0)", "above_the_valence_band_eV": {"HSE06": 1.86, "DD-r²SCAN": 2.38, "r²SCAN": 1.33}, "growth_of_its_distance_from_the_valence_band_meV_per_GPa": {"HSE06": -5, "DD-r²SCAN": -5, "r²SCAN": -6}, "growth_of_its_distance_from_the_conduction_band_meV_per_GPa": {"HSE06": 48, "DD-r²SCAN": 49, "r²SCAN": 48}}, {"transition": "(0/-2)", "above_the_valence_band_eV": {"DD-r²SCAN": 4.91, "r²SCAN": 3.76}, "growth_of_its_distance_from_the_valence_band_meV_per_GPa": {"HSE06": 1, "DD-r²SCAN": 1, "r²SCAN": 0}, "growth_of_its_distance_from_the_conduction_band_meV_per_GPa": {"HSE06": 43, "DD-r²SCAN": 43, "r²SCAN": 42}}], "agreement_of_the_methods": "Each of the defect's volumes and slopes has 3 methods. Of the 18 that aren't close to zero, they agree on every sign, and their range is a median 4% of the largest size. They agree on the order of the charges' volumes.", "series_in_HSE06": {"hydrostatic_pressure": {"volume_change_%": [-1.5, 0.0, 1.5], "pressure_GPa": [3.27, 0.0, -3.08], "band_gap_eV": [5.761, 5.623, 5.485], "charge_+1": {"change_in_formation_energy_meV": [359, 0, -355], "the_same_at_the_conduction_band_meV": [498, 0, -493], "mean_distance_from_Zr_to_its_5_nearest_N_Å": [2.073, 2.079, 2.085], "mean_distance_from_N_to_its_1_nearest_N_Å": [1.334, 1.33, 1.33]}, "charge_0": {"change_in_formation_energy_meV": [350, 0, -338], "mean_distance_from_Zr_to_its_5_nearest_N_Å": [2.067, 2.074, 2.08], "mean_distance_from_N_to_its_1_nearest_N_Å": [1.46, 1.463, 1.465]}, "charge_-2": {"change_in_formation_energy_meV": [353, 0, -346], "mean_distance_from_Zr_to_its_5_nearest_N_Å": [2.093, 2.101, 2.108], "mean_distance_from_N_to_its_5_nearest_Al_Å": [1.992, 2.0, 2.009]}, "(+1/0)_above_the_valence_band_eV": [1.852, 1.862, 1.879], "(0/-2)_above_the_valence_band_eV": [4.362, 4.357]}, "biaxial_strain_on_(0 0 1)": {"strain_%": [-2.0, -1.0, 0.0, 1.0, 2.0], "stress_GPa": [-10.51, -5.05, 0.0, 4.65, 8.92], "volume_change_per_unit_strain": 1.42, "band_gap_eV": [6.014, 5.84, 5.623, 5.405, 5.189], "rise_of_the_valence_top_beyond_its_mean_slope_meV": [28, -2, 0, -4, -15], "charge_+1": {"change_in_formation_energy_meV": [815, 387, 0, -382, -759], "the_same_at_the_conduction_band_meV": [1206, 605, 0, -600, -1192], "mean_distance_from_Zr_to_its_5_nearest_N_Å": [2.062, 2.07, 2.079, 2.088, 2.097], "mean_distance_from_N_to_its_1_nearest_N_Å": [1.332, 1.33, 1.33, 1.331, 1.333]}, "charge_0": {"change_in_formation_energy_meV": [1074, 528, 0, -510, -1001], "mean_distance_from_Zr_to_its_5_nearest_N_Å": [2.056, 2.065, 2.074, 2.083, 2.092], "mean_distance_from_N_to_its_1_nearest_N_Å": [1.456, 1.459, 1.463, 1.466, 1.469]}, "charge_-2": {"change_in_formation_energy_meV": [1292, 681, 0, -670, -1325], "mean_distance_from_Zr_to_its_5_nearest_N_Å": [2.086, 2.093, 2.101, 2.109, 2.117], "mean_distance_from_N_to_its_5_nearest_Al_Å": [1.982, 1.991, 2.0, 2.01, 2.021]}, "(+1/0)_above_the_valence_band_eV": [2.121, 2.002, 1.862, 1.734, 1.619]}, "uniaxial_stress_along_[1 0 0]_unless_another_is_named": {"strain_%": [-1.0, 0.0, 1.0], "stress_GPa": [-3.53, 0.0, 3.35], "volume_change_per_unit_strain": 0.51, "band_gap_eV": [5.698, 5.623, 5.544], "charge_+1": {"direction": ["[1 0 0]", null, "[0 1 0]"], "change_in_formation_energy_meV": [62, 0, -176], "the_same_at_the_conduction_band_meV": [138, 0, -254], "mean_distance_from_Zr_to_its_5_nearest_N_Å": [2.075, 2.079, 2.082], "mean_distance_from_N_to_its_1_nearest_N_Å": [1.328, 1.33, 1.332]}, "charge_0": {"direction": ["[1 0 0]", null, "[1 1 0]"], "change_in_formation_energy_meV": [179, 0, -189], "mean_distance_from_Zr_to_its_5_nearest_N_Å": [2.07, 2.074, 2.076], "mean_distance_from_N_to_its_1_nearest_N_Å": [1.461, 1.463, 1.464]}, "charge_-2": {"direction": ["[1 1 0]", null, "[1 0 0]"], "change_in_formation_energy_meV": [188, 0, -268], "mean_distance_from_Zr_to_its_5_nearest_N_Å": [2.1, 2.101, 2.105], "mean_distance_from_N_to_its_5_nearest_Al_Å": [1.994, 2.0, 2.003]}, "(+1/0)_above_the_valence_band_eV": [1.978, 1.862, 1.848]}}, "run_times": ["HSE06 relaxation and search for lower states of the perfect supercell, in the DFT code (300 atoms): 30 s on one H100.", "HSE06 relaxation and search for lower states, in the DFT code, 3 runs (301 atoms): 34 to 35 s each on one H100.", "HSE06 relaxations and searches for lower states under strain of the perfect supercell, in the DFT code, 5 runs (300 atoms): 50 to 97 s each on one H200.", "HSE06 relaxations and searches for lower states under strain, in the DFT code, 3 runs (301 atoms): 189 to 264 s each on one H100.", "DD-r²SCAN relaxation and search for lower states of the perfect supercell, in the DFT code (300 atoms): 43 s on one H200.", "DD-r²SCAN relaxation and search for lower states, in the DFT code, 3 runs (301 atoms): 44 to 45 s each on one H100.", "r²SCAN relaxation and search for lower states of the perfect supercell, in the DFT code (300 atoms): 66 s on 16 vCPUs (AMD EPYC).", "r²SCAN relaxation and search for lower states, in the DFT code, 3 runs (301 atoms): 190 to 693 s each on 16 vCPUs (Intel Xeon)."]}